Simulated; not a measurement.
{"title": "Br dissolved in TiSi₂, between its sites and at its vacancies", "series": ["Br in silicides, at vacancies", "Br in silicides, between the sites", "Light impurities in TiSi₂, at Si vacancies", "Light impurities in TiSi₂, at Ti vacancies", "Light impurities in TiSi₂, between the sites"], "method": "Plane-wave PAW DFT in VASP 6.6.1, in a neutral periodic cell of the ideal crystal, of fixed size, with no spin–orbit coupling. The supercells have no spin, though PBEsol tested the guest's main structures for a moment. The learned potentials PET-OMat-S 1.0 and PET-MAD-S 1.6 proposed structures and shaped the optimiser's steps, and give none of the values. r²SCAN relaxed them with quicker settings: a coarse 2×2×2 k-mesh, a smearing of 0.2 eV, a cutoff of 400 eV, and softer PAW datasets, some with fewer semicore shells. Those also gave the guest's force constants, by central differences with the host held still. Its final energies are single points at 500 eV, with the recommended or harder datasets, on a 5×5×5 mesh in the coarse mesh's density (Harris's energy), extrapolated from a smearing of 0.1 eV to none. For those each structure was given any symmetry that it had within 0.1 Å, and stretched to those datasets' lattice, which was relaxed at 800 eV. r²SCAN+rVV10, PBEsol and RPBE gave single points at those structures on the coarse mesh, stretched to each one's own lattice (for r²SCAN+rVV10 only to first order, by the pressure), and take r²SCAN's correction for the mesh and its force constants. Each relaxed its own gases and elements.", "search": "Each potential relaxed the guest from starts all over the crystal and within 2.8 Å of each vacancy, and shook the lowest forms. Forms with a neighbour of another element in the vacancy, and the guest at that neighbour's site, were also sought. r²SCAN screened the unlike low ones by single points, and relaxed the likeliest. A lower form can be missed, and the guest meets no other defect or guest. Twenty random cases were searched again, harder and from another seed but with the same potentials. They gave no lower interstitial, and one trap that was 0.04 eV lower. ", "definitions": "A solution energy is that of putting one guest atom in the crystal, in the lowest form found, and is positive where that costs energy. It's static unless it has the zero-point energies, of the guest and the gas alone. At a vacancy the guest may take the empty site or lie beside it, and the removed atom joins its own pure element (diamond-cubic Si; hexagonal close-packed Ti), so those energies are lower in a crystal that is poor in that element, and the sites are not for one equilibrium. A binding energy is that gained when an interstitial guest meets a vacancy that is already there. A solubility is the guests per host atom in equilibrium with 1 bar of each named gas, for an ideal gas and guests that don't meet. Above about −2 it only says how far the guest's activity must fall for the solution to be dilute, and any compound that the guest forms with the host would cap it. Values at a temperature count the guest's own harmonic vibrations and its equivalent places, but not the host's vibrations, expansion, melting or changes of phase, which can be worth a decade or two. A relaxation volume is the defect's swelling of the crystal at a fixed shape: the rise in the cell's pressure times its volume, over the bulk modulus for an even scaling of the perfect crystal. A free crystal's can differ much where the crystal is anisotropic or its atoms shift under pressure, and a small one even in sign. The strain energy is roughly what the even swelling would release, and hasn't been taken off.", "known_errors": "We found no sound measurement for this sort of guest and host, so these values are unchecked. In tests, a still finer mesh moved solution and binding energies by up to 0.07 eV (6%) in eight cases, harder datasets at 600 eV by up to 0.04 eV (1%) in six, and a self-consistent density moved five solution energies by up to 0.03 eV (1%). Seventeen metals' vacancies were within 3% of a second program's. The fine mesh's own correction can be 0.6 eV (20 to 60%), so the other methods, which borrow it, aren't wholly independent. The cell's size wasn't tested. Relaxation volumes come from the coarse mesh, and were up to 12% off for five interstitials, and probably about 20% for copper's vacancy, though one doubtful test gave 50%.", "host": {"name": "TiSi₂", "structure": "the C54 phase", "space_group": "Fddd (70)", "r²SCAN lattice constants, Å": [4.783, 8.236, 8.526], "r²SCAN bulk modulus, under a uniform stretch with no relaxation, GPa": 151, "supercell": "96 sites, about 12 Å or more from their images", "formation energy, eV per atom": {"r²SCAN": -0.52, "r²SCAN+rVV10": -0.55, "PBEsol": -0.67, "RPBE": -0.52}, "r²SCAN mean Bader charges, e": {"Ti": 1.23, "Si": -0.62}}, "forms": {"as an interstitial": {"solution energy, eV": {"from Br₂ gas": {"static": {"r²SCAN": 3.94, "r²SCAN+rVV10": 3.79, "PBEsol": 3.86, "RPBE": 4.32}, "with zero-point energies": {"r²SCAN": 3.96, "r²SCAN+rVV10": 3.82, "PBEsol": 3.88, "RPBE": 4.34}}, "from HBr, leaving H₂": {"static": {"r²SCAN": 4.48, "r²SCAN+rVV10": 4.33, "PBEsol": 4.39, "RPBE": 4.8}, "with zero-point energies": {"r²SCAN": 4.49, "r²SCAN+rVV10": 4.33, "PBEsol": 4.39, "RPBE": 4.81}}}, "agreement": "r²SCAN, r²SCAN+rVV10, PBEsol and RPBE put the static solution energy from Br₂ gas from 3.79 to 4.32 eV, a spread of 13% of r²SCAN's value.", "log₁₀ of the solubility in this form": {"under Br₂": {"100 °C": {"r²SCAN": -58.6, "r²SCAN+rVV10": -56.6, "PBEsol": -57.4, "RPBE": -63.7}, "400 °C": {"r²SCAN": -34.6, "r²SCAN+rVV10": -33.5, "PBEsol": -34.0, "RPBE": -37.5}, "800 °C": {"r²SCAN": -23.5, "r²SCAN+rVV10": -22.8, "PBEsol": -23.1, "RPBE": -25.3}}, "under HBr and H₂": {"100 °C": {"r²SCAN": -66.3, "r²SCAN+rVV10": -64.1, "PBEsol": -65.0, "RPBE": -70.6}, "400 °C": {"r²SCAN": -39.1, "r²SCAN+rVV10": -37.9, "PBEsol": -38.4, "RPBE": -41.5}, "800 °C": {"r²SCAN": -26.4, "r²SCAN+rVV10": -25.7, "PBEsol": -26.0, "RPBE": -27.9}}}, "r²SCAN's lowest form": {"form": "The guest is on a site of Si, 0.12 Å from its centre. Site with no atom of its own within 0.7 Å: Si (2.6 Å from the guest). An atom of Si (3.2 Å from the guest) lies off the sites, or shares one. An atom of Si (3.2 Å from the guest) lies off the sites, or shares one.", "guest's nearest atoms' distances, Å": {"Ti": [2.59, 2.59, 2.69, 2.69, 2.85], "Si": [2.78, 2.78, 2.98, 2.98, 3.23, 3.23, 3.24, 3.24, 3.31, 3.31]}, "guest's Bader charge, e": -0.73, "guest's Bader volume, Å³": 19.1, "quanta of the guest's vibrations, meV": [20, 23, 24], "relaxation volume, Å³": 24.1, "strain energy of the fixed cell, eV": 0.2, "atoms around the guest (x y z from it, Å)": "Ti -1.20 0.89 2.11; Ti 1.20 0.89 -2.11; Ti -2.43 -1.15 0.00; Ti 2.43 -1.15 0.00; Si -1.41 -0.59 -2.33; Si 1.41 -0.59 2.33; Ti 0.00 2.85 0.00; Si -2.47 1.65 0.00; Si 2.47 1.65 0.00; Si -0.94 -3.02 0.63; Si 0.94 -3.02 -0.63; Si -1.41 -1.67 2.39; Si 1.41 -1.67 -2.39; Si -1.21 2.20 -2.15; Si 1.21 2.20 2.15"}}, "at the Si vacancy": {"lone vacancy's formation energy, eV": {"r²SCAN": 2.46, "r²SCAN+rVV10": 2.6, "PBEsol": 2.92, "RPBE": 2.37}, "solution energy, with the making of the vacancy, eV": {"from Br₂ gas": {"static": {"r²SCAN": 1.65, "r²SCAN+rVV10": 1.48, "PBEsol": 1.5, "RPBE": 2.07}, "with zero-point energies": {"r²SCAN": 1.67, "r²SCAN+rVV10": 1.51, "PBEsol": 1.52, "RPBE": 2.1}}, "from HBr, leaving H₂": {"static": {"r²SCAN": 2.19, "r²SCAN+rVV10": 2.02, "PBEsol": 2.03, "RPBE": 2.55}, "with zero-point energies": {"r²SCAN": 2.2, "r²SCAN+rVV10": 2.02, "PBEsol": 2.03, "RPBE": 2.56}}}, "binding energy, eV": {"static": {"r²SCAN": 4.75, "r²SCAN+rVV10": 4.91, "PBEsol": 5.29, "RPBE": 4.62}, "with zero-point energies": {"r²SCAN": 4.75, "r²SCAN+rVV10": 4.91, "PBEsol": 5.28, "RPBE": 4.62}}, "agreement": "r²SCAN, r²SCAN+rVV10, PBEsol and RPBE put the static binding energy from 4.62 to 5.29 eV, a spread of 14% of r²SCAN's value.", "log₁₀ of the vacancies per host atom that would trap half of the guests": {"100 °C": {"r²SCAN": -64.3, "r²SCAN+rVV10": -66.4, "PBEsol": -71.5, "RPBE": -62.5}, "400 °C": {"r²SCAN": -35.7, "r²SCAN+rVV10": -36.9, "PBEsol": -39.7, "RPBE": -34.7}, "800 °C": {"r²SCAN": -22.4, "r²SCAN+rVV10": -23.2, "PBEsol": -24.9, "RPBE": -21.8}}, "in r²SCAN": {"form": "The guest is on a site of Si, 0.04 Å from its centre.", "guest's nearest atoms' distances, Å": {"Ti": [2.55, 2.55, 2.69, 2.69, 2.78], "Si": [2.8, 2.8, 2.81, 2.95, 2.95, 3.22, 3.22, 3.26, 3.26]}, "guest's Bader charge, e": -0.77, "guest's Bader volume, Å³": 18.6, "quanta of the guest's vibrations, meV": [22, 23, 25], "relaxation volume, Å³": 6.2, "strain energy of the fixed cell, eV": 0.01, "atoms around the guest (x y z from it, Å)": "Ti 1.20 -0.77 2.12; Ti -1.20 -0.77 -2.12; Ti 2.36 1.28 -0.01; Ti -2.36 1.28 0.01; Ti 0.00 -2.78 0.00; Si 1.39 0.67 -2.33; Si -1.39 0.67 2.33; Si 0.00 2.81 0.00; Si 2.50 -1.57 0.01; Si -2.50 -1.57 -0.01; Si 1.21 2.07 2.15; Si -1.21 2.07 -2.15; Si 1.22 -2.13 -2.16; Si -1.22 -2.13 2.16"}}, "at the Ti vacancy": {"lone vacancy's formation energy, eV": {"r²SCAN": 4.17, "r²SCAN+rVV10": 4.26, "PBEsol": 4.15, "RPBE": 3.83}, "solution energy, with the making of the vacancy, eV": {"from Br₂ gas": {"static": {"r²SCAN": 5.6, "r²SCAN+rVV10": 5.44, "PBEsol": 5.08, "RPBE": 5.59}, "with zero-point energies": {"r²SCAN": 5.62, "r²SCAN+rVV10": 5.46, "PBEsol": 5.1, "RPBE": 5.61}}, "from HBr, leaving H₂": {"static": {"r²SCAN": 6.14, "r²SCAN+rVV10": 5.97, "PBEsol": 5.61, "RPBE": 6.06}, "with zero-point energies": {"r²SCAN": 6.14, "r²SCAN+rVV10": 5.98, "PBEsol": 5.62, "RPBE": 6.07}}}, "binding energy, eV": {"static": {"r²SCAN": 2.52, "r²SCAN+rVV10": 2.61, "PBEsol": 2.93, "RPBE": 2.57}, "with zero-point energies": {"r²SCAN": 2.52, "r²SCAN+rVV10": 2.61, "PBEsol": 2.93, "RPBE": 2.57}}, "agreement": "r²SCAN, r²SCAN+rVV10, PBEsol and RPBE put the static binding energy from 2.52 to 2.93 eV, a spread of 16% of r²SCAN's value.", "log₁₀ of the vacancies per host atom that would trap half of the guests": {"100 °C": {"r²SCAN": -34.8, "r²SCAN+rVV10": -36.1, "PBEsol": -40.4, "RPBE": -35.5}, "400 °C": {"r²SCAN": -19.7, "r²SCAN+rVV10": -20.4, "PBEsol": -22.7, "RPBE": -20.0}, "800 °C": {"r²SCAN": -12.6, "r²SCAN+rVV10": -13.1, "PBEsol": -14.6, "RPBE": -12.9}}, "in r²SCAN": {"form": "The guest is on a site of Si, 0.02 Å from its centre. An atom of Si (3.0 Å from the guest) stands on a site of Ti.", "guest's nearest atoms' distances, Å": {"Ti": [2.53, 2.69, 2.72, 2.74], "Si": [2.77, 2.83, 2.91, 2.93, 2.93, 3.05, 3.23, 3.25, 3.26, 3.29]}, "guest's Bader charge, e": -0.7, "guest's Bader volume, Å³": 19.2, "quanta of the guest's vibrations, meV": [20, 22, 23], "relaxation volume, Å³": 10.5, "strain energy of the fixed cell, eV": 0.04, "atoms around the guest (x y z from it, Å)": "Ti 1.18 -0.72 -2.12; Ti 2.36 1.31 0.00; Ti -2.37 1.34 -0.04; Ti -0.03 -2.74 0.04; Si -1.36 0.65 -2.33; Si 0.01 2.83 -0.02; Si 1.50 0.81 2.36; Si 2.50 -1.52 -0.03; Si -2.50 -1.53 0.04; Si -1.43 -1.19 2.41; Si -1.23 -2.08 -2.15; Si 1.20 2.10 -2.16; Si -1.20 2.18 2.12; Si 1.31 -2.16 2.12"}}}, "run_times": ["a perfect crystal, relaxed in r²SCAN in VASP, 4 runs (2 to 6 atoms): 74 to 2,178 s each on 32 vCPUs (AMD EPYC, Intel Xeon).", "a perfect crystal, relaxed in PBEsol in VASP, 3 runs (2 to 6 atoms): 35 to 829 s each on 32 vCPUs (AMD EPYC).", "a perfect crystal, relaxed in RPBE in VASP, 3 runs (2 to 6 atoms): 33 to 1,400 s each on 32 vCPUs (AMD EPYC, Intel Xeon).", "a perfect crystal, relaxed in r²SCAN+rVV10 in VASP, 3 runs (2 to 6 atoms): 77 to 1,338 s each on 32 vCPUs (AMD EPYC).", "a reference gas, relaxed in r²SCAN in VASP, with its vibrations, 3 runs (2 atoms): 171 to 225 s each on 16 vCPUs (AMD EPYC).", "a reference gas, relaxed in PBEsol in VASP, with its vibrations, 3 runs (2 atoms): 78 to 195 s each on 16 vCPUs (AMD EPYC).", "a reference gas, relaxed in RPBE in VASP, with its vibrations, 3 runs (2 atoms): 80 to 177 s each on 16 vCPUs (AMD EPYC).", "a reference gas, relaxed in r²SCAN+rVV10 in VASP, with its vibrations, 3 runs (2 atoms): 389 to 766 s each on 16 vCPUs (AMD EPYC).", "single points in r²SCAN and r²SCAN+rVV10 in VASP, with Bader charges by critic2, and r²SCAN's levels on the fine mesh, 9 runs (95 to 97 atoms): 1,942 to 5,246 s each on 32 vCPUs (AMD EPYC, Intel Xeon).", "a PBEsol single point in VASP, on the coarse mesh, 9 runs (95 to 97 atoms): 377 to 635 s each on 16 vCPUs (AMD EPYC, Intel Xeon).", "a RPBE single point in VASP, on the coarse mesh, 9 runs (95 to 97 atoms): 384 to 577 s each on 16 vCPUs (AMD EPYC, Intel Xeon).", "a search for forms and paths with the learned potential PET-OMat-S 1.0, which only proposes structures (97 atoms): 1,381 s on 8 vCPUs (AMD EPYC).", "a search for forms and paths with the learned potential PET-MAD-S 1.6, which only proposes structures (97 atoms): 2,254 s on 8 vCPUs (AMD EPYC).", "the choice of the next runs, with any further paths from the learned potential PET-OMat-S 1.0, 9 runs: 2 to 97 s each on 4 vCPUs (AMD EPYC, Intel Xeon).", "a r²SCAN single point in VASP, to screen a proposed structure, 89 runs (95 to 97 atoms): 328 to 823 s each on 16 vCPUs (AMD EPYC, Intel Xeon).", "a r²SCAN relaxation in VASP, with the guest's force constants, 4 runs (96 to 97 atoms): 1,080 to 1,967 s each on 32 vCPUs (AMD EPYC).", "a r²SCAN search for a saddle in VASP, with the guest's force constants and a descent to its ends, 3 runs (97 atoms): 1,753 to 8,972 s each on 32 vCPUs (AMD EPYC).", "a r²SCAN search for a saddle in VASP, from an elastic band, with the guest's force constants and a descent to its ends (97 atoms): 4,573 s on 32 vCPUs (AMD EPYC).", "PBEsol single points in VASP, with and without spin, 4 runs (96 to 97 atoms): 908 to 1,122 s each on 16 vCPUs (AMD EPYC, Intel Xeon).", "a search for single sites' forms with the learned potential PET-MAD-S 1.6, which only proposes structures, 2 runs (95 atoms): 234 to 394 s each on 4 vCPUs (AMD EPYC).", "a search for single sites' forms with the learned potential PET-OMat-S 1.0, which only proposes structures, 2 runs (95 atoms): 161 to 222 s each on 4 vCPUs (AMD EPYC).", "a r²SCAN relaxation in VASP, 2 runs (95 atoms): 651 to 795 s each on 32 vCPUs (AMD EPYC).", "a search for the guest's forms at a vacancy with the learned potential PET-OMat-S 1.0, which only proposes structures, 4 runs (96 atoms): 95 to 217 s each on 8 vCPUs (AMD EPYC).", "a search for the guest's forms at a vacancy with the learned potential PET-MAD-S 1.6, which only proposes structures, 2 runs (96 atoms): 132 to 247 s each on 8 vCPUs (AMD EPYC)."]}